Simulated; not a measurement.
{"property": "cleavage with guests", "host": "Ge", "host_structure": "diamond-cubic", "plane": "(1 1 1)", "guest": "Sn on Ge sites", "coverage": "1.79 per nm², which is 1 in 4 of the plane's own cells", "series": ["The cleavage of diamond-cubic Ge on (1 1 1), with guests on Ge sites, 1 in 4 cells", "The cleavage of diamond-cubic Ge on (1 1 1), with Sn on Ge sites"], "definition": "The guests lie in an ordered sheet at the cut. The work of separation is the energy to part the crystal at a cut, per unit area, and so is the sum of the two new faces' energies. The rigid one moves the two sides apart with no atom relaxed, and the traction is its slope with the opening. The relaxed work's change for each guest is the guest's energy on the new face less that in the crystal, which is the segregation energy in Rice and Wang's theory of embrittlement. A negative one weakens the crystal. The number of guests is fixed, as in a fast fracture, and every cell is neutral. The relaxed work takes them from their lowest form in the crystal to their lowest on a face, and the rigid one parts the crystal as it has relaxed around them. The rigid values are those of one cut. The cut one layer further along, or one that leaves the guests on the other half, can be weaker. Other defects of the same atoms in the crystal, such as an interstitial guest beside a vacancy, weren't searched, and may be lower. The z axis is the plane's normal, so a slab's upper face is (1 1 1).", "method": "r²SCAN in VASP 6.6.1 (a patched build), on 40 sites that are 16.4 Å thick, in a cell of 8.03 × 8.03 Å at 60°, with about 12.5 Å of vacuum once they're apart. The learned potential PET-MAD ranked the plane's cuts, of which r²SCAN's lowest was taken, and searched the clean faces for a reconstruction in this cell. It then relaxed the guest from the faces' outermost Ge sites, and from each sort of Ge site in the crystal, in 96 relaxations. r²SCAN relaxed the lowest forms, and every value and structure here is DFT's. In the crystal the plane's lattice and the cell's lean were held, and its height relaxed on the coarser mesh, so the traction at no opening isn't quite zero. Moments were tried with the guest in the crystal and on a face. Proposed forms in which a layer peels off, or a whole dense plane of a clean face slides onto other sites, were left out, since in a metastable crystal they begin another phase. The slab's middle, with 8 of its atoms, was held as in the crystal. The rest was relaxed on 9 k-points, and the energy is on 16 k-points, with Gaussian smearing of 0.1 eV and, where its faces differ, a dipole correction. A relaxation had that only if the slab has a gap and its two vacuum levels differ by over 1 eV. The closed cell has the same points in the plane, and its cut was opened by lengthening its third vector, with fewer points along that as it opens. All values are from plane waves to 600 eV and the PAW datasets Ge_d_GW and Sn_d_GW. Stresses were corrected for the basis's Pulay stress. Moments, parallel on each face, were tried on the atoms that lose bonds, in the rigid cut and in any low slab with a gap under 0.6 eV. A magnetic state is given if it's over 4 meV lower, so where moments are just setting in, a traction can be too high by a few per cent of the peak. PBEsol and r²SCAN+rVV10 repeated the key energies, and the traction at r²SCAN's peak, as single points on its structures, strained to their own lattices, but for r²SCAN+rVV10, which is on r²SCAN's. HSE06 repeated the relaxed work on the unstrained structures and 4 k-points, with r²SCAN's change to the finer mesh added. The other functionals had the starting moments of r²SCAN's magnetic states, and tried no others. Bader's charges are from critic2. In Si's buckled faces they make the raised atoms positive, though those are usually held to take the electrons, so they aren't a measure of how the dangling bonds are filled. Neighbours are listed out to 3.00 Å, or to 1.22 times the nearest one's distance if that is more, and gaps are those on the k-mesh. There is no spin–orbit coupling, zero-point motion or temperature.", "known_errors": "Values of this sort haven't been checked against measurements. In a few tests, a finer k-mesh, a thicker slab or single points in a second code, our DFT code, moved a guest's change in the relaxed work by about 0.01 eV, or under 1% of its cell's work. A harder search of 9 random cases moved none by over 0.01 eV. Those forms are included, but a face, or a guest on a site, may have a lower one too. The changes in the rigid work and the traction depend far more on the guest's form, and on how it lies to the cut: with N in AlN, two equally low forms give the first as 0.0 and −1.0 eV. ", "agreement_on_that_change": "The methods agree on the sign. They span 0.05 eV, or 12% of their mean size.", "change_in_the_relaxed_work_percent": {"r2SCAN": -5.2, "PBEsol": -5.2, "r2SCAN+rVV10": -4.6, "HSE06": -4.6}, "change_in_the_rigid_work_eV_per_guest": {"r2SCAN": -0.19, "PBEsol": -0.21, "r2SCAN+rVV10": -0.2}, "change_in_the_peak_traction_percent": {"r2SCAN": -2.8, "PBEsol": -2.7, "r2SCAN+rVV10": -1.5}, "agreement_on_the_traction's_change": "A method is within 1.5 percentage points of zero, so the sign is unsure. The methods span 1.3 percentage points, or 56% of their mean size.", "relaxed_work_of_separation_J_per_m2": {"with_guests": {"r2SCAN": 2.21, "PBEsol": 2.02, "r2SCAN+rVV10": 2.47, "HSE06": 2.27}, "clean": {"r2SCAN": 2.33, "PBEsol": 2.13, "r2SCAN+rVV10": 2.59, "HSE06": 2.38}}, "peak_traction_GPa": {"with_guests": {"r2SCAN": 16.3, "PBEsol": 15.4, "r2SCAN+rVV10": 17.2}, "clean": {"r2SCAN": 16.8, "PBEsol": 15.9, "r2SCAN+rVV10": 17.4}}, "cut": {"bonds_broken_in_the_cell": "4 Ge–Ge of 2.46 Å", "outermost_atoms": "4 Ge on both faces", "gap_between_its_atomic_planes_ang": 2.46}, "perfect_crystal_r2SCAN": {"space_group": "Fd-3m (227)", "conventional_cell_to_which_the_indices_refer": {"a_ang": 5.681}, "gap_eV": 0.31, "atoms": [{"element": "Ge", "neighbours_ang": "4 Ge at 2.460", "bader_charge_e": 0.0}]}, "guest_in_the_crystal_r2SCAN": {"distance_from_the_cut's_middle_ang": 1.22, "neighbours_ang": "3 Ge at 2.569, 1 Ge at 2.599", "bader_charge_e": 0.33, "expansion_along_the_normal_on_the_coarser_mesh_ang": 0.08, "that_on_the_finer_mesh_estimated_from_its_remaining_stress_ang": 0.13, "gap_eV": 0.22, "starts_on_the_coarser_mesh": [{"start": "one of the search's", "ended": "as the one given"}, {"start": "a shake of the best", "energy_eV": 0.0}], "structure": {"cell_ang": [[8.034, 0.0, 0.0], [4.017, 6.958, 0.0], [-4.017, 2.319, 16.479]], "atoms_ang": ["Ge 2.010 1.161 1.232", "Ge 4.017 2.319 2.059", "Ge 4.017 2.319 4.518", "Ge 6.021 3.476 5.354", "Ge 6.019 3.475 7.814", "Ge 8.034 4.638 8.604", "Ge 8.034 4.638 11.049", "Ge 10.024 5.787 11.914", "Ge 9.965 5.753 14.366", "Ge 4.017 4.636 1.232", "Ge 6.007 5.809 2.099", "Ge 6.011 5.806 4.556", "Ge 8.034 6.963 5.354", "Ge 8.034 6.966 7.814", "Ge 10.038 8.120 8.660", "Ge 10.039 8.119 11.121", "Ge 12.051 9.298 11.914", "Ge 12.051 9.367 14.366", "Ge 14.057 10.438 15.240", "Ge 6.024 1.161 1.232", "Ge 8.034 2.297 2.099", "Ge 8.034 2.303 4.556", "Ge 10.047 3.476 5.354", "Ge 10.049 3.475 7.814", "Ge 12.051 4.633 8.660", "Ge 12.051 4.634 11.121", "Ge 14.078 5.787 11.914", "Ge 14.137 5.753 14.366", "Ge 16.068 6.954 15.240", "Ge 8.034 4.638 1.379", "Ge 10.062 5.809 2.099", "Ge 10.057 5.806 4.556", "Ge 12.051 6.958 5.409", "Ge 12.051 6.958 7.859", "Ge 14.064 8.120 8.660", "Ge 14.063 8.119 11.121", "Ge 16.068 9.277 11.954", "Ge 16.068 9.277 14.414", "Ge 18.080 10.438 15.240", "Sn 12.051 6.958 15.259"]}}, "guest_on_a_face_r2SCAN": {"face": "upper", "height_over_the_host's_outermost_atom_ang": 0.29, "neighbours_ang": "3 Ge at 2.694", "bader_charge_e": 0.34, "slab_gap_eV": 0.0, "work_function_eV": {"upper_face": 4.71, "lower_face": 4.84}, "starts_on_the_coarser_mesh": [{"start": "one of the search's", "ended": "as the one given"}, {"start": "one of the search's", "energy_eV": 0.14, "face": "upper", "height_over_the_host's_outermost_atom_ang": -0.92, "neighbours_ang": "1 Ge at 2.558, 2 Ge at 2.581"}, {"start": "one of the search's", "energy_eV": 0.21, "face": "upper", "height_over_the_host's_outermost_atom_ang": -0.98, "neighbours_ang": "2 Ge at 2.594, 1 Ge at 2.651, 1 Ge at 2.845"}, {"start": "a shake of the best", "energy_eV": 0.0}], "structure": {"cell_ang": [[8.034, 0.0, 0.0], [4.017, 6.958, 0.0], [0.0, 0.0, 26.4]], "atoms_ang": ["Ge 2.039 1.178 5.804", "Ge 3.952 2.283 7.028", "Ge 4.023 2.324 9.541", "Ge 6.031 3.483 10.347", "Ge 6.025 3.480 12.810", "Ge 8.034 4.639 13.630", "Ge 8.041 4.644 16.097", "Ge 10.053 5.805 16.909", "Ge 10.080 5.821 19.416", "Ge 4.153 4.718 6.815", "Ge 6.247 5.927 6.989", "Ge 6.008 5.789 9.488", "Ge 8.022 6.952 10.344", "Ge 8.034 6.959 12.810", "Ge 10.042 8.118 13.630", "Ge 10.056 8.129 16.093", "Ge 12.072 9.288 16.947", "Ge 11.818 9.185 19.437", "Ge 13.906 10.359 19.611", "Ge 6.162 1.239 6.815", "Ge 8.256 2.448 6.989", "Ge 8.017 2.310 9.488", "Ge 10.030 3.473 10.344", "Ge 10.042 3.480 12.810", "Ge 12.051 4.639 13.630", "Ge 12.067 4.646 16.093", "Ge 14.079 5.812 16.947", "Ge 13.863 5.644 19.437", "Ge 15.924 6.865 19.611", "Ge 8.064 4.657 5.805", "Ge 9.978 5.762 7.027", "Ge 10.048 5.803 9.540", "Ge 12.056 6.962 10.347", "Ge 12.051 6.959 12.810", "Ge 14.059 8.118 13.630", "Ge 14.060 8.119 16.091", "Ge 16.067 9.278 16.898", "Ge 16.112 9.304 19.405", "Ge 18.033 10.412 20.620", "Sn 12.024 6.943 20.913"]}}, "clean_slab_r2SCAN": {"slab_gap_eV": 0.09, "work_function_eV": 4.82, "largest_move_from_the_crystal's_sites_ang": 0.6}, "rigid_opening_with_guests_r2SCAN": {"columns": ["opening_ang", "energy_J_per_m2", "traction_GPa", "gap_eV", "largest_moment_muB"], "rows": ["0 | 0.0 | -0.35 | 0.22 | –", "0.25 | 0.184 | 12.7 | 0.09 | –", "0.45 | 0.478 | 15.9 | 0.0 | –", "0.6 | 0.723 | 16.3 | 0.0 | –", "0.65 | 0.805 | 16.3 | 0.0 | –", "0.9 | 1.2 | 15.0 | 0.0 | –", "1.4 | 1.837 | 10.2 | 0.0 | –", "2.2 | 2.261 | 2.28 | 0.0 | 0.27", "apart | 2.387 | – | 0.0 | 0.3"]}, "rigid_opening_clean_r2SCAN": {"columns": ["opening_ang", "energy_J_per_m2", "traction_GPa", "gap_eV", "largest_moment_muB"], "rows": ["0 | 0.0 | 0.09 | 0.31 | –", "0.25 | 0.195 | 13.2 | 0.12 | –", "0.45 | 0.499 | 15.9 | 0.02 | –", "0.65 | 0.837 | 16.8 | 0.11 | –", "0.9 | 1.245 | 15.5 | 0.0 | –", "1.4 | 1.896 | 10.2 | 0.0 | –", "2.2 | 2.32 | 2.24 | 0.0 | 0.25", "apart | 2.442 | – | 0.0 | 0.27"]}, "run_times": ["r²SCAN relaxation of the crystal, in VASP (2 atoms): 154 s on 16 vCPUs (AMD EPYC).", "a search of cuts and their faces on the learned potential PET-MAD (10 atoms): 93 s on 16 vCPUs (AMD EPYC).", "r²SCAN relaxation of a slab, in VASP, 2 runs (10 atoms): 245 to 486 s each on 16 vCPUs (AMD EPYC).", "r²SCAN relaxation of a slab, from a shake, in VASP (10 atoms): 1,129 s on 16 vCPUs (Intel Xeon).", "a search of faces in a wider cell on the learned potential PET-MAD (40 atoms): 410 s on 16 vCPUs (AMD EPYC).", "r²SCAN relaxation of a slab, in VASP, 5 runs (40 atoms): 2,199 to 7,085 s each on 32 vCPUs (AMD EPYC, Intel Xeon).", "r²SCAN trial of moments, in VASP, 7 runs (40 atoms): 1,327 to 3,765 s each on 32 vCPUs (AMD EPYC, Intel Xeon).", "r²SCAN relaxation of a slab, from a shake, in VASP, 2 runs (40 atoms): 3,156 to 5,622 s each on 32 vCPUs (AMD EPYC, Intel Xeon).", "a search of a guest's sites on the learned potential PET-MAD (40 atoms): 199 s on 16 vCPUs (Intel Xeon).", "r²SCAN single point of the closed cell, in VASP, 5 runs (40 atoms): 205 to 1,356 s each on 32 vCPUs (AMD EPYC, Intel Xeon).", "r²SCAN single point of a slab, in VASP, 6 runs (40 atoms): 787 to 4,991 s each on 32 vCPUs (AMD EPYC, Intel Xeon).", "r²SCAN single point of a partly opened cut, in VASP, 13 runs (40 atoms): 1,493 to 22,072 s each on 32 vCPUs (AMD EPYC, Intel Xeon).", "PBEsol relaxation of the crystal, in VASP (2 atoms): 26 s on 16 vCPUs (AMD EPYC).", "PBEsol single point of the closed cell, in VASP, 2 runs (40 atoms): 326 to 843 s each on 32 vCPUs (AMD EPYC).", "PBEsol single point of a slab, in VASP, 5 runs (40 atoms): 789 to 1,597 s each on 32 vCPUs (AMD EPYC, Intel Xeon).", "PBEsol single point of a partly opened cut, in VASP, 2 runs (40 atoms): 2,626 to 3,988 s each on 32 vCPUs (AMD EPYC).", "r²SCAN+rVV10 single point of the closed cell, in VASP, 2 runs (40 atoms): 918 to 1,002 s each on 32 vCPUs (Intel Xeon).", "r²SCAN+rVV10 single point of a slab, in VASP, 4 runs (40 atoms): 1,341 to 3,116 s each on 32 vCPUs (AMD EPYC, Intel Xeon).", "r²SCAN+rVV10 single point of a partly opened cut, in VASP, 2 runs (40 atoms): 1,250 to 1,421 s each on 32 vCPUs (AMD EPYC).", "HSE06 single point of the closed cell, in VASP, 2 runs (40 atoms): 3,678 to 9,405 s each on 32 vCPUs (AMD EPYC).", "HSE06 single point of a slab, in VASP, 2 runs (40 atoms): 9,787 to 17,685 s each on 32 vCPUs (AMD EPYC).", "r²SCAN relaxation of the crystal with its guest, in VASP (40 atoms): 2,487 s on 32 vCPUs (AMD EPYC).", "r²SCAN relaxation of the crystal with its guest, from a shake, in VASP (40 atoms): 4,028 s on 32 vCPUs (AMD EPYC)."]}